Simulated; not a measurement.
{"material": "Pca2₁ PtGeSe(010) on Fm-3m NiO(100)", "family": "junctions of semiconductors and insulators", "design": {"substrate": "NiO", "film": "PtGeSe", "fit": 1}, "method": "One abrupt interface between two stoichiometric slabs in vacuum, at 0 K, with the film strained to the substrate. Indices are on the axes of each space group's standard setting. Each crystal was relaxed beforehand in r²SCAN+rVV10 in VASP. The learned potential PET-MAD ranked its faces and endings, and with D3 chose the arrangement, and but for magnetic metals and some other magnets set the film's thinning and inner displacements and each slab's far face, which DFT holds as they are. r²SCAN+rVV10 in our DFT code (PAW, 480 eV, dipole correction) relaxed up to 6 Å on each side of the interface, and the same atoms of each slab alone, for up to three pairs of endings. The values are those of the pair with the highest work of separation less the cost of its two cuts, which is the potential's less what the bare slabs gain in DFT. Band edges are those of the unstrained bulk crystals in HSE06, plus any spin–orbit shift from r²SCAN in VASP, lined up by the atoms' potentials in each slab's middle, and followed to the interface along any field there.", "check_against_measurements": {"summary": "The valence offsets were compared with published measurements on 103 pairs, whatever face was measured, and the conduction offsets on 40, many of them derived from measured gaps. They were 0.91 and 0.93 eV off (root mean square). Half of the valence offsets were within 0.38 eV, but 19 missed by over 1 eV, and the worst by 3.9 eV. Sorted afterwards, those with a face that is said to be made neutral by a partly filled plane, or with a warning of a field, did no better than predicting no change, and those with a gap of over 6 eV were about 1.2 eV off. The work and the dipole are unchecked. About a fifth of the library was added after this comparison: most of its magnets, ordered alloys and semimetals, every crystal of over 24 atoms, and those with Pr, Nd or a noble gas.", "properties": {"valence offset": {"bar": "missed, with a mean error in a change of 0.92 eV, against a bar of 0.35 and 1.76 for predicting no change", "least_change_taken_as_resolved": "0.95 eV"}, "conduction offset": {"bar": "missed, with a mean error in a change of 0.70 eV, against a bar of 0.35 and 1.42 for predicting no change", "least_change_taken_as_resolved": "0.95 eV"}}}, "known_limit": "Our DFT code often warns that a k-mesh, which is shifted off Γ, lacks the crystal's symmetry. For 107 bulk crystals with that warning, the HSE06 gaps were within 0.1 eV of VASP's. Its effect on the slabs is untested.", "warnings": ["HSE06 can miss a magnet's gap by over 1 eV. It makes those of iron(III)'s and chromium(III)'s oxides too wide, and those of manganese(II)'s compounds too narrow.", "Nothing tests how far the two crystals would react in time, or whether this interface could be grown. Other faces, endings or oxygen contents can give very different values."], "substrate": {"formula": "NiO", "space_group": "Fm-3m", "lattice_lengths_A": [4.149, 4.149, 4.149], "face": "(100)", "cells_in_the_ending": 1, "outer_planes_before_relaxing": "Ni₂O₂, Ni₂O₂ at 2.1 Å", "on_the_relaxed_bare_face": "each element's outermost atom lies at a depth of 0.0 Å for O and 0.0 Å for Ni", "space_group_note": "The group is that without the spins. The cell was relaxed in a magnetic order of lower symmetry.", "hse06_gap_eV": 4.63, "r2scan_rvv10_gap_without_spin_orbit_coupling_eV": 2.4, "spin_orbit_coupling_included": false, "bare_ionisation_energy_eV": 6.06, "bare_electron_affinity_eV": 1.44}, "film": {"formula": "PtGeSe", "space_group": "Pca2_1", "lattice_lengths_A": [6.037, 6.093, 6.01], "face": "(010)", "cells_in_the_ending": 1, "outer_planes_before_relaxing": "Se₂, Pt₂ at 0.8 Å, Ge₂ at 1.5 Å, Ge₂ at 3.0 Å", "on_the_relaxed_bare_face": "each element's outermost atom lies at a depth of 0.0 Å for Se, 1.0 Å for Pt and 1.6 Å for Ge", "note": "The lattice lengths are the unstrained crystal's, and the bare levels the strained film's.", "hse06_gap_eV": 0.9, "r2scan_rvv10_gap_without_spin_orbit_coupling_eV": 0.67, "spin_orbit_coupling_included": true, "bare_ionisation_energy_eV": 5.88, "bare_electron_affinity_eV": 4.98}, "fit": "1 cell of PtGeSe(010) on 2 of NiO(100), with [001] along [01-1], in 34.4 Å² and 120 atoms; the film is strained by −2.5% and −2.7% in the plane and +1.9% along its normal", "values": {"valence_offset_eV": 0.51, "conduction_offset_eV": -3.22, "work_of_separation_J_per_m2": 0.78, "shortest_distance_across_A": 2.6, "interface_dipole_eV": 0.33, "alignment": "straddling (type I), with the lower conduction edge in PtGeSe and the higher valence edge in PtGeSe"}, "standard_errors": {}, "definitions": {"valence_offset_eV": "The film's valence edge less the substrate's.", "conduction_offset_eV": "The film's conduction edge less the substrate's.", "work_of_separation_J_per_m2": "The energy to part the interface into two relaxed slabs, with the film still strained.", "shortest_distance_across_A": "The shortest distance between an atom of the substrate and one of the film.", "interface_dipole_eV": "How far joining raises the film's levels against the substrate's, from where a common vacuum level puts them."}, "search": ["the learned potential PET-MAD, with D3's dispersion, relaxed 32 placings, and has a work of separation of 0.87 J/m² for this one", "NiO ends, before relaxing and in one cell of its face, in Ni₂O₂, Ni₂O₂ at 2.1 Å", "PtGeSe ends, before relaxing and in one cell of its face, in Se₂, Pt₂ at 0.8 Å, Ge₂ at 1.5 Å, Ge₂ at 3.0 Å", "the potential has no spin, and was given Mg in place of Ni"], "other_endings": [], "bonding": "shortest distance across 2.60 Å (Se–Ni, the film's atom first); contacts within 1.17 times their covalent radii and 0.7 Å of both atoms' shortest: Se–Ni 5.8 per nm² at 2.60 Å", "magnetism": ["bulk NiO is antiferromagnetic, with 1.6 µB on Ni, which came lowest from 3 collinear starts in VASP's r²SCAN before it was relaxed, by 170 meV for each magnetic atom; longer and non-collinear orders weren't tried, and the real crystal's may differ", "in our DFT code's spheres, which differ from VASP's, its magnetic atoms nearest the interface have 1.5 µB on Ni, against 1.6 µB on Ni at the bare face; inside the slab they have 1.6 µB on Ni", "NiO's cells are counted as magnetic ones, and its slab's moments needn't cancel", "with spins started as in the bulk, the joined cell has 0.0 µB, and its parts 0.0"], "moments_of_the_structures_atoms_bohr_magnetons": [1.56, 0.06, -1.56, -0.06, 1.58, -0.03, -1.58, 0.03, 1.56, -0.0, -1.57, 0.0, 1.57, -0.0, -1.57, 0.0, 1.57, -0.0, -1.57, 0.0, 1.57, -0.0, -1.57, -0.0, 1.57, -0.0, -1.56, 0.0, 1.55, 0.04, -1.55, -0.01, 1.53, -0.05, -1.54, 0.05, 1.56, 0.06, -1.56, -0.06, 1.58, -0.03, -1.58, 0.03, 1.56, -0.0, -1.56, 0.0, 1.57, -0.0, -1.57, 0.0, 1.57, -0.0, -1.57, 0.0, 1.57, 0.0, -1.57, 0.0, 1.56, -0.01, -1.57, 0.01, 1.54, 0.01, -1.54, -0.04, 1.54, -0.04, -1.53, 0.04, 0.0, -0.0, 0.0, -0.0, -0.0, 0.0, 0.0, -0.0, 0.0, 0.0, -0.0, 0.0, 0.0, -0.0, 0.0, -0.0, -0.0, 0.0, 0.0, -0.0, 0.0, -0.0, 0.0, -0.0, 0.0, -0.0, 0.0, -0.0, 0.0, -0.0, 0.0, -0.0, 0.0, -0.0, 0.0, -0.0, 0.0, -0.0, 0.0, -0.0, 0.0, -0.0, 0.0, -0.0, 0.0, -0.0, 0.02, -0.02], "structure": {"cell_A": [[0.0, 5.862, 0.0], [-5.873, 0.0, 0.0], [0.0, 0.0, 56.0]], "symbols": "Ni O Ni O Ni O Ni O Ni O Ni O Ni O Ni O Ni O Ni O Ni O Ni O Ni O Ni O Ni O Ni O Ni O Ni O Ni O Ni O Ni O Ni O Ni O Ni O Ni O Ni O Ni O Ni O Ni O Ni O Ni O Ni O Ni O Ni O Ni O Ni O Se Se Pt Pt Ge Ge Ge Ge Pt Pt Se Se Se Se Pt Pt Ge Ge Ge Ge Pt Pt Se Se Se Se Pt Pt Ge Ge Ge Ge Pt Pt Se Se Se Se Pt Pt Ge Ge Ge Ge Pt Pt Se Se", "substrate_atoms": 72, "positions_from_the_learned_potential_A": [[-2.94, 5.84, 6.53], [-1.47, 1.44, 6.52], [-2.94, 2.91, 6.53], [-1.47, 4.37, 6.52], [-1.47, 1.44, 8.63], [-2.94, 2.91, 8.65], [-1.47, 4.37, 8.63], [-2.94, 5.84, 8.65], [-2.94, 2.91, 10.73], [-1.47, 4.37, 10.75], [-2.94, 5.84, 10.73], [-1.47, 1.44, 10.75], [-1.47, 4.37, 12.84], [-2.94, 5.84, 12.84], [-1.47, 1.44, 12.84], [-2.94, 2.91, 12.84], [-2.94, 5.84, 14.92], [-1.47, 1.45, 14.92], [-2.94, 2.91, 14.92], [-1.47, 4.38, 14.92], [-1.47, 1.45, 16.99], [-2.94, 2.92, 16.99], [-1.47, 4.38, 16.99], [-2.94, 5.85, 16.99], [-2.93, 2.92, 19.12], [-1.47, 4.38, 19.06], [-2.93, 5.85, 19.12], [-1.47, 1.45, 19.06], [-1.47, 4.38, 21.24], [-2.93, 5.85, 21.17], [-1.47, 1.45, 21.24], [-2.93, 2.92, 21.17], [-2.94, 5.85, 23.32], [-1.46, 1.45, 23.31], [-2.94, 2.91, 23.39], [-1.47, 4.38, 23.31], [-0.0, 5.84, 6.53], [-4.41, 1.44, 6.52], [-0.0, 2.91, 6.53], [-4.41, 4.37, 6.52], [-4.41, 1.44, 8.63], [-0.0, 2.91, 8.65], [-4.41, 4.37, 8.63], [-0.0, 5.84, 8.65], [-0.0, 2.91, 10.73], [-4.41, 4.37, 10.75], [-0.0, 5.84, 10.73], [-4.41, 1.44, 10.75], [-4.4, 4.37, 12.84], [-5.87, 5.84, 12.84], [-4.4, 1.44, 12.84], [-5.87, 2.91, 12.84], [-5.87, 5.84, 14.92], [-4.4, 1.45, 14.92], [-5.87, 2.91, 14.92], [-4.4, 4.38, 14.92], [-4.4, 1.45, 16.99], [-5.87, 2.92, 16.99], [-4.4, 4.38, 16.99], [-5.87, 5.85, 16.99], [-0.0, 2.92, 19.12], [-4.4, 4.38, 19.07], [-0.0, 5.85, 19.12], [-4.4, 1.45, 19.07], [-4.4, 4.38, 21.23], [-0.0, 5.85, 21.17], [-4.4, 1.45, 21.23], [-0.0, 2.92, 21.17], [-5.86, 5.85, 23.39], [-4.4, 1.45, 23.25], [-5.86, 2.91, 23.32], [-4.4, 4.38, 23.25], [-0.62, 3.09, 49.48], [-2.29, 0.16, 49.48], [-0.0, 5.34, 48.53], [-2.91, 2.41, 48.53], [-5.19, 1.74, 47.93], [-3.59, 4.67, 47.94], [-0.68, 4.66, 46.34], [-2.24, 1.73, 46.33], [-0.02, 2.45, 45.63], [-2.89, 5.38, 45.64], [-5.19, 0.17, 44.84], [-3.6, 3.11, 44.84], [-0.65, 3.11, 43.19], [-2.26, 0.18, 43.19], [-5.83, 5.41, 42.4], [-2.96, 2.47, 42.4], [-5.18, 1.77, 41.66], [-3.61, 4.7, 41.66], [-0.67, 4.7, 40.16], [-2.24, 1.77, 40.16], [-0.03, 2.47, 39.42], [-2.89, 5.41, 39.43], [-5.2, 0.18, 38.63], [-3.58, 3.11, 38.63], [-0.65, 3.11, 36.98], [-2.26, 0.18, 36.98], [-5.83, 5.41, 36.19], [-2.96, 2.47, 36.19], [-5.18, 1.77, 35.45], [-3.61, 4.7, 35.45], [-0.67, 4.7, 33.95], [-2.24, 1.77, 33.95], [-0.03, 2.47, 33.21], [-2.89, 5.41, 33.22], [-5.2, 0.18, 32.42], [-3.58, 3.11, 32.42], [-0.66, 3.1, 30.77], [-2.25, 0.17, 30.77], [-5.83, 5.38, 29.97], [-2.95, 2.45, 29.98], [-5.17, 1.73, 29.29], [-3.61, 4.66, 29.28], [-0.67, 4.66, 27.69], [-2.23, 1.73, 27.69], [-5.85, 2.42, 27.08], [-2.93, 5.36, 27.08], [-5.24, 0.17, 26.17], [-3.54, 3.1, 26.17]], "relaxed_positions_A": [[-2.94, 5.84, 6.53], [-1.47, 1.44, 6.52], [-2.94, 2.91, 6.53], [-1.47, 4.37, 6.52], [-1.47, 1.44, 8.63], [-2.94, 2.91, 8.65], [-1.47, 4.37, 8.63], [-2.94, 5.84, 8.65], [-2.94, 2.91, 10.73], [-1.47, 4.37, 10.75], [-2.94, 5.84, 10.73], [-1.47, 1.44, 10.75], [-1.47, 4.37, 12.84], [-2.94, 5.84, 12.84], [-1.47, 1.44, 12.84], [-2.94, 2.91, 12.84], [-2.94, 5.84, 14.92], [-1.47, 1.45, 14.92], [-2.94, 2.91, 14.92], [-1.47, 4.38, 14.92], [-1.47, 1.45, 16.99], [-2.94, 2.92, 16.99], [-1.47, 4.38, 16.99], [-2.94, 5.85, 16.99], [-2.93, 2.92, 19.09], [-1.47, 4.39, 19.08], [-2.93, 5.85, 19.08], [-1.47, 1.46, 19.08], [-1.47, 4.4, 21.18], [-2.93, 5.86, 21.15], [-1.47, 1.47, 21.18], [-2.93, 2.93, 21.17], [-2.93, 5.88, 23.21], [-1.47, 1.48, 23.23], [-2.95, 2.94, 23.3], [-1.46, 4.41, 23.23], [-0.0, 5.84, 6.53], [-4.41, 1.44, 6.52], [-0.0, 2.91, 6.53], [-4.41, 4.37, 6.52], [-4.41, 1.44, 8.63], [-0.0, 2.91, 8.65], [-4.41, 4.37, 8.63], [-0.0, 5.84, 8.65], [-0.0, 2.91, 10.73], [-4.41, 4.37, 10.75], [-0.0, 5.84, 10.73], [-4.41, 1.44, 10.75], [-4.4, 4.37, 12.84], [-5.87, 5.84, 12.84], [-4.4, 1.44, 12.84], [-5.87, 2.91, 12.84], [-5.87, 5.84, 14.92], [-4.4, 1.45, 14.92], [-5.87, 2.91, 14.92], [-4.4, 4.38, 14.92], [-4.4, 1.45, 16.99], [-5.87, 2.92, 16.99], [-4.4, 4.38, 16.99], [-5.87, 5.85, 16.99], [-0.0, 2.92, 19.08], [-4.4, 4.39, 19.08], [-0.0, 5.85, 19.09], [-4.4, 1.46, 19.08], [-4.4, 4.4, 21.16], [-0.0, 5.86, 21.17], [-4.4, 1.47, 21.16], [-0.0, 2.93, 21.15], [-5.85, 5.87, 23.3], [-4.4, 1.48, 23.15], [-5.88, 2.95, 23.21], [-4.41, 4.41, 23.15], [-0.62, 3.06, 49.17], [-2.29, 0.13, 49.17], [-0.01, 5.31, 48.22], [-2.91, 2.37, 48.22], [-5.2, 1.71, 47.63], [-3.59, 4.64, 47.63], [-0.68, 4.63, 46.03], [-2.24, 1.7, 46.03], [-0.02, 2.41, 45.33], [-2.9, 5.34, 45.33], [-5.19, 0.14, 44.53], [-3.6, 3.07, 44.54], [-0.65, 3.08, 42.88], [-2.26, 0.15, 42.88], [-5.83, 5.38, 42.09], [-2.96, 2.44, 42.09], [-5.18, 1.74, 41.35], [-3.61, 4.67, 41.36], [-0.68, 4.67, 39.85], [-2.25, 1.74, 39.85], [-0.03, 2.44, 39.11], [-2.89, 5.37, 39.12], [-5.2, 0.15, 38.33], [-3.58, 3.08, 38.33], [-0.65, 3.08, 36.67], [-2.26, 0.15, 36.67], [-5.83, 5.38, 35.88], [-2.96, 2.44, 35.88], [-5.18, 1.74, 35.14], [-3.61, 4.67, 35.15], [-0.68, 4.67, 33.64], [-2.25, 1.74, 33.64], [-0.03, 2.44, 32.9], [-2.89, 5.37, 32.91], [-5.2, 0.15, 32.12], [-3.58, 3.08, 32.12], [-0.66, 3.08, 30.46], [-2.26, 0.15, 30.46], [-5.83, 5.36, 29.66], [-2.95, 2.42, 29.66], [-5.16, 1.7, 28.97], [-3.62, 4.63, 28.97], [-0.66, 4.66, 27.38], [-2.25, 1.72, 27.38], [-5.85, 2.41, 26.76], [-2.93, 5.34, 26.76], [-5.26, 0.17, 25.83], [-3.53, 3.1, 25.83]], "largest_force_eV_per_A": 0.065}, "run_times": ["structure search with the learned potential PET-MAD and D3 (120 atoms): 211 s on 16 vCPUs (AMD EPYC).", "r²SCAN+rVV10 potentials and edges of a bulk crystal in our DFT code, 2 runs (4 to 12 atoms): 7 to 9 s each on 16 vCPUs (AMD EPYC).", "HSE06 band edges of a bulk crystal in our DFT code, 2 runs (4 to 12 atoms): 9 to 22 s each on 16 vCPUs (AMD EPYC).", "r²SCAN+rVV10 relaxation of a slab in our DFT code, 4 runs (48 to 120 atoms): 112 to 3,948 s each on 16 vCPUs (AMD EPYC).", "r²SCAN+rVV10 single point of a slab in our DFT code, 3 runs (48 to 120 atoms): 43 to 472 s each on 16 vCPUs (AMD EPYC)."]}